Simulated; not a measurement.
{"property": "how strain changes a point defect's energies", "host": "silicon", "formula": "Si", "defect": "an interstitial F paired with an interstitial H", "symbol": "F_i–H_i", "method": "Plane-wave PAW DFT, in a supercell of 256 sites with one k-point away from Γ, Gaussian smearing of 0.01 eV and no symmetry, at 0 K and without vibrations, dispersion or spin–orbit coupling. Each charge starts from its own lowest site, structure and spin, which a search of many sites, rebonded shapes and random moves had found in r²SCAN and HSE06, without strain and with an older build. At the charge 0 the start is instead a lower state that another HSE06 run had found. HSE06 relaxed the atoms to 0.005 eV/Å without strain, and to 0.01 at each strain of the series. DD-r²SCAN and r²SCAN each moved the atoms again, without strain. Each method has its own lattice and elastic constants, and its cutoff's middle is 510 eV in HSE06, 570 eV in DD-r²SCAN and 570 eV in r²SCAN. DD-r²SCAN is a dielectric-dependent global hybrid on r²SCAN, whose 8.5% of exact exchange is the inverse of r²SCAN's optical permittivity. G₀W₀ gives only the slope of the host's gap, on r²SCAN's orbitals and lattice and among 6×6×6 k-points, and warned that its gap or screening isn't converged. Each relaxed cell was searched for lower electronic states. A strained one starts from the unstrained structure and magnetic order, so another form may come lower under strain. Dipoles come from the stress less the perfect supercell's, averaged over the defect's own symmetry.", "known_error": "Against measurements, and as a share of their mean size, HSE06 missed the volumes of 12 dopants in Si, Ge, GaAs and diamond by 20% on average, the pressure shifts of 16 levels in Si, Ge, GaAs and InP by 19%, and the traceless dipoles of 6 defects in Si and diamond by 26%, with every clear sign right. Most of those levels' shifts are largely the band's own. No other host was checked, and so no oxide or nitride.", "definitions": "Strain and stress are positive in tension. The conventional cell's a lies along x and its b in the plane of x and y, and tensors are listed as xx, yy, zz, yz, xz and xy. The elastic dipole is minus the formation energy's slope in the strain, with the atoms' chemical potentials fixed. The relaxation volume is that energy's slope in the pressure, where 1 Å³ is 6.24 meV/GPa. It's the crystal's change of volume at a fixed number of sites. An atom's listed neighbours are only its nearest, and may leave out bonds that are over about a tenth longer. Under biaxial strain the crystal is a film on the named plane with a free face, and under uniaxial stress a bar along the named direction with free sides, both by linear elasticity. Slopes are for the printed orientation under each equivalent plane or direction. The series takes at each sign the one that lowers the energy most, as if the defect could turn.", "notes": [], "host_crystal": {"space_group": "Fd-3m", "a_b_c_Å": {"HSE06": [5.439, 5.439, 5.439], "DD-r²SCAN": [5.438, 5.438, 5.438], "r²SCAN": [5.444, 5.444, 5.444]}, "volume_per_atom_Å3": {"HSE06": 20.11, "DD-r²SCAN": 20.1, "r²SCAN": 20.17}, "bulk_modulus_GPa": {"HSE06": 98, "DD-r²SCAN": 99, "r²SCAN": 97}, "elastic_constants_in_HSE06_GPa": {"C11": 169, "C12": 63, "C44": 81}, "band_gap_eV": {"HSE06": 1.14, "DD-r²SCAN": 1.13, "r²SCAN": 0.77}, "gap_under_pressure_meV_per_GPa": {"HSE06": -17.8, "DD-r²SCAN": -17.0, "r²SCAN": -17.7, "G₀W₀": -15.4}}, "states": [{"charge": 0, "net_spin_μB": 0, "structure_in_HSE06": {"point_group_within_0.04_Å": "3m", "in_words": "One F lies between the sites, with 1 Si at 1.64 Å. One H lies between the sites, with 1 Si at 1.52 Å. One Si has 1 H at 1.52 Å, 1 F at 2.12 Å and 3 Si at 2.32 Å, and lies 0.96 Å from a site of Si, which in the perfect crystal has 4 neighbours at a mean 2.35 Å. The host's other largest moves are Si by 0.45 Å.", "nearest_atoms_Å": ["Si -0.11 0.11 -0.12", "F 1.11 -1.11 1.11", "H -0.99 0.99 -1.00", "Si 2.06 -2.06 2.06", "Si 1.82 1.02 -1.02", "Si -1.02 -1.82 -1.02", "Si -1.02 1.02 1.82"]}, "elastic_dipole_eV": {"HSE06": [9.3, 9.3, 9.3, -3.7, 3.7, -3.7], "DD-r²SCAN": [9.4, 9.4, 9.4, -3.8, 3.8, -3.8], "r²SCAN": [9.3, 9.3, 9.3, -3.7, 3.7, -3.7]}, "relaxation_volume_Å3": {"HSE06": 15.2, "DD-r²SCAN": 15.2, "r²SCAN": 15.3}, "slopes_of_the_formation_energy": {"meV_per_%_of_biaxial_strain": {"(0 0 1), (0 1 0), (1 0 0)": {"HSE06": -117, "DD-r²SCAN": -119, "r²SCAN": -117}}, "meV_per_%_of_strain_under_uniaxial_stress": {"[1 1 0], [1 0 -1], [0 1 1]": {"HSE06": -16, "DD-r²SCAN": -16, "r²SCAN": -15}, "[1 -1 0], [1 0 1], [0 1 -1]": {"HSE06": -94, "DD-r²SCAN": -96, "r²SCAN": -95}}}}], "agreement_of_the_methods": "Each of the defect's volumes and slopes has 3 methods. Of the 4 that aren't close to zero, they agree on every sign, and their range is a median 2% of the largest size. With r²SCAN in a supercell of 512 sites with its own shape and k-point, the relaxation volume of the charge 0 is 15.4 Å³ against 15.3, which differs by 0% of the host's volume per atom. Its dipole's components change by up to 0.0 eV and its principal values by 0.1, of at most 16.7.", "series_in_HSE06": {"hydrostatic_pressure": {"volume_change_%": [-1.5, 0.0, 1.5], "pressure_GPa": [1.52, 0.0, -1.42], "band_gap_eV": [1.109, 1.136, 1.162], "charge_0": {"change_in_formation_energy_meV": [141, 0, -138], "mean_distance_from_F_to_its_1_nearest_Si_Å": [1.641, 1.642, 1.642], "mean_distance_from_H_to_its_1_nearest_Si_Å": [1.525, 1.524, 1.524]}}, "biaxial_strain_on_(0 0 1)_unless_another_is_named": {"strain_%": [-2.0, -1.0, 0.0, 1.0, 2.0], "stress_GPa": [-3.92, -1.9, 0.0, 1.8, 3.49], "volume_change_per_unit_strain": 1.26, "band_gap_eV": [0.89, 1.015, 1.136, 0.965, 0.8], "charge_0": {"change_in_formation_energy_meV": [231, 116, 0, -118, -237], "mean_distance_from_F_to_its_1_nearest_Si_Å": [1.642, 1.642, 1.642, 1.642, 1.642], "mean_distance_from_H_to_its_1_nearest_Si_Å": [1.525, 1.524, 1.524, 1.524, 1.524]}}, "uniaxial_stress_along_[1 1 0]_unless_another_is_named": {"strain_%": [-1.0, 0.0, 1.0], "stress_GPa": [-1.76, 0.0, 1.7], "volume_change_per_unit_strain": 0.59, "band_gap_eV": [1.027, 1.136, 1.048], "charge_0": {"direction": ["[1 1 0]", null, "[1 -1 0]"], "change_in_formation_energy_meV": [15, 0, -95], "mean_distance_from_F_to_its_1_nearest_Si_Å": [1.641, 1.642, 1.641], "mean_distance_from_H_to_its_1_nearest_Si_Å": [1.524, 1.524, 1.524]}}}, "run_times": ["HSE06 relaxation and search for lower states of the perfect supercell, in the DFT code (256 atoms): 48 s on one H200.", "HSE06 relaxation and search for lower states, in the DFT code (258 atoms): 56 s on one H100.", "HSE06 relaxations and searches for lower states under strain of the perfect supercell, in the DFT code, 4 runs (256 atoms): 83 to 147 s each on one H200.", "HSE06 relaxations and searches for lower states under strain, in the DFT code (258 atoms): 384 s on one H100.", "DD-r²SCAN relaxation and search for lower states of the perfect supercell, in the DFT code (256 atoms): 62 s on one H200.", "DD-r²SCAN relaxation and search for lower states, in the DFT code (258 atoms): 71 s on one H100.", "r²SCAN relaxation and search for lower states of the perfect supercell, in the DFT code (256 atoms): 229 s on 16 vCPUs (AMD EPYC).", "r²SCAN relaxation and search for lower states, in the DFT code (258 atoms): 310 s on 16 vCPUs (Intel Xeon).", "r²SCAN relaxation and search for lower states of the perfect supercell, in the DFT code (512 atoms): 542 s on 32 vCPUs (AMD EPYC).", "r²SCAN relaxation and search for lower states, in the DFT code (514 atoms): 696 s on 32 vCPUs (AMD EPYC)."]}